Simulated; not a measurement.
{"material": "Fm-3m CoSi₂(110) on Pm-3m LaAlO₃(110)", "family": "metals on semiconductors and insulators", "design": {"substrate": "LaAlO3 Pm-3m", "film": "CoSi2", "fit": 1}, "method": "One abrupt interface between two stoichiometric slabs in vacuum, at 0 K, with the film strained to the substrate. Indices are on the axes of each space group's standard setting. Each crystal was relaxed beforehand in r²SCAN+rVV10 in VASP. The learned potential PET-MAD ranked its faces and endings, and with D3 chose the arrangement, and but for magnetic metals and some other magnets set the film's thinning and inner displacements and each slab's far face, which DFT holds as they are. r²SCAN+rVV10 in our DFT code (PAW, 480 eV, dipole correction) relaxed up to 6 Å on each side of the interface, and the same atoms of each slab alone, for up to three pairs of endings. The values are those of the pair with the highest work of separation less the cost of its two cuts, which is the potential's less what the bare slabs gain in DFT. Band edges are those of the unstrained bulk crystals in HSE06, plus any spin–orbit shift from r²SCAN in VASP, lined up by the atoms' potentials in each slab's middle, and followed to the interface along any field there.", "check_against_measurements": {"summary": "The barriers were compared with published measurements on 249 pairs, whatever face was measured and with a pair's two barriers related by its measured gap, and were 0.45 eV off for electrons and 0.53 for holes (root mean square), with the largest misses on wide gaps. Their differences between two substrates under one metal beat predicting none, though for electrons only narrowly without the gaps of over 5 eV, but those between two metals on one substrate didn't: they were 0.44 eV off against 0.38, though 70% of those measured at 0.2 eV or more had the right sign. The works were compared with those of 62 pairs, mostly from liquid drops on ceramics or glass and then raised by 28% (the median by which the solid metals' calculated surface energies exceed their liquids' measured surface tensions), and were 0.76 J/m² too high on average, most of all on nitrides, SiC and diamond, and their differences were worse than predicting none (1.04 against 0.54 J/m²). The dipole is unchecked. Where two metals' barriers were calculated to differ by 0.65 eV or more, the measured difference was typically a third of that, so a ranking of metals is the calculation's, and may not hold in real contacts. The 25 electron barriers that were calculated at 0.6 eV or less, with 1.5 eV or more for holes, were 0.5 eV too low on average. About a fifth of the library was added after this comparison: most of its magnets, ordered alloys and semimetals, every crystal of over 24 atoms, and those with Pr, Nd or a noble gas. Eleven electron barriers with those metals, seven of them Cr's, were then 0.77 eV off, or 0.43 without Cr on BN, which was 2.2 eV too low. Three more were stopped unfinished.", "properties": {"electron barrier": {"bar": "missed, with an error in a change of substrate of 0.63 eV, against a bar of 0.40 and 1.31 for predicting no change", "least_change_taken_as_resolved": "0.65 eV"}, "hole barrier": {"bar": "missed, with an error in a change of substrate of 0.80 eV, against a bar of 0.40 and 1.71 for predicting no change", "least_change_taken_as_resolved": "0.8 eV"}}, "failed": {"a barrier's change between two metals on one substrate": "an error of 0.44 eV, against a bar of 0.40 and 0.38 for predicting no change", "work of separation": "an error in a change of 1.04 J/m², against a bar of 0.45 and 0.54 for predicting no change"}}, "known_limit": "Against measurements of liquid metals on crystals with a gap, this method's works of separation did worse than predicting no change. They are those of ideal, clean faces, and can be many times the measured ones, above all on diamond, SiC and nitrides.", "warnings": ["Nothing tests how far the two crystals would react in time, or whether this interface could be grown. Other faces, endings or oxygen contents can give very different values."], "caution": "Some of these results are doubtful; see the notes after them.", "substrate": {"formula": "LaAlO3", "space_group": "Pm-3m", "lattice_lengths_A": [3.775, 3.775, 3.775], "face": "(110)", "cells_in_the_ending": 1, "outer_planes_before_relaxing": "O, LaAlO at 1.3 Å, O₂ at 2.7 Å (the cut goes through a plane of O₂, and leaves it partly filled, with O)", "on_the_relaxed_bare_face": "each element's outermost atom lies at a depth of 0.0 Å for O, 0.9 Å for La and 1.1 Å for Al", "hse06_gap_eV": 4.87, "r2scan_rvv10_gap_without_spin_orbit_coupling_eV": 4.0, "spin_orbit_coupling_included": true, "bare_ionisation_energy_eV": 7.4, "bare_electron_affinity_eV": 2.53}, "film": {"formula": "CoSi2", "space_group": "Fm-3m", "lattice_lengths_A": [5.308, 5.308, 5.308], "face": "(110)", "cells_in_the_ending": 1, "outer_planes_before_relaxing": "CoSi₂, CoSi₂ at 1.9 Å", "on_the_relaxed_bare_face": "each element's outermost atom lies at a depth of 0.0 Å for Co and 0.1 Å for Si", "note": "The lattice lengths are the unstrained crystal's, and the bare levels the strained film's.", "bare_work_function_eV": 5.01}, "fit": "1 cell of CoSi₂(110) on 1 of LaAlO₃(110), with [1-10] along [001], in 20.2 Å² and 56 atoms; the film is strained by +0.6% and +0.6% in the plane and −0.5% along its normal", "values": {"electron_barrier_eV": 0.79, "hole_barrier_eV": 4.08, "work_of_separation_J_per_m2": 1.85, "shortest_distance_across_A": 1.72, "interface_dipole_eV": 1.7}, "standard_errors": {}, "definitions": {"electron_barrier_eV": "The substrate's conduction edge less the Fermi level.", "hole_barrier_eV": "The Fermi level less the substrate's valence edge.", "work_of_separation_J_per_m2": "The energy to part the interface into two relaxed slabs, with the film still strained.", "shortest_distance_across_A": "The shortest distance between an atom of the substrate and one of the film.", "interface_dipole_eV": "How far joining raises the film's levels against the substrate's, from where a common vacuum level puts them."}, "search": ["the learned potential PET-MAD, with D3's dispersion, relaxed 32 placings, and has a work of separation of 2.00 J/m² for this one", "LaAlO₃ ends, before relaxing and in one cell of its face, in O, LaAlO at 1.3 Å, O₂ at 2.7 Å (the cut goes through a plane of O₂, and leaves it partly filled, with O)", "CoSi₂ ends, before relaxing and in one cell of its face, in CoSi₂, CoSi₂ at 1.9 Å"], "other_endings": [], "bonding": "shortest distance across 1.72 Å (Si–O, the film's atom first); contacts within 1.17 times their covalent radii and 0.7 Å of both atoms' shortest: Si–O 5.0 per nm² at 1.72 Å, Si–La 9.9 per nm² at 3.40 Å", "structure": {"cell_A": [[3.775, 0.0, 0.0], [0.0, 5.338, 0.0], [0.0, 0.0, 44.8]], "symbols": "O La Al O O O La Al O O O La Al O O O La Al O O O La Al O O O La Al O O O La Al O O Co Si Si Co Si Si Co Si Si Co Si Si Co Si Si Co Si Si Co Si Si", "substrate_atoms": 35, "positions_from_the_learned_potential_A": [[1.89, 4.32, 7.04], [0.0, 5.28, 8.0], [1.89, 2.82, 8.11], [0.0, 2.53, 7.94], [1.89, 1.28, 9.25], [1.89, 3.9, 9.57], [3.77, 2.65, 10.75], [1.89, 0.0, 10.72], [0.0, 0.02, 10.72], [1.89, 4.06, 12.13], [1.89, 1.38, 12.02], [0.0, 0.0, 13.4], [1.89, 2.67, 13.4], [0.0, 2.67, 13.4], [1.89, 1.33, 14.74], [1.89, 4.0, 14.74], [0.0, 2.67, 16.07], [1.89, 0.0, 16.07], [0.0, 0.0, 16.07], [1.89, 4.0, 17.4], [1.89, 1.33, 17.4], [0.0, 0.0, 18.74], [1.89, 2.67, 18.74], [0.0, 2.67, 18.74], [1.89, 1.37, 20.14], [1.89, 4.03, 20.05], [3.77, 2.67, 21.36], [1.89, 5.32, 21.42], [0.0, 0.01, 21.44], [1.89, 3.9, 22.65], [1.89, 1.21, 22.9], [0.0, 5.32, 24.11], [1.89, 2.68, 24.01], [0.0, 2.59, 24.07], [1.89, 4.11, 25.19], [3.77, 2.41, 37.76], [1.89, 1.15, 37.7], [1.89, 3.67, 37.7], [1.89, 5.08, 35.92], [0.0, 3.75, 35.93], [0.0, 1.08, 35.93], [0.0, 2.41, 34.08], [1.89, 1.09, 34.05], [1.89, 3.74, 34.05], [1.89, 5.08, 32.21], [0.0, 3.75, 32.21], [0.0, 1.07, 32.21], [0.0, 2.41, 30.34], [1.89, 1.08, 30.36], [1.89, 3.73, 30.36], [1.89, 5.07, 28.47], [0.0, 3.74, 28.49], [0.0, 1.05, 28.52], [3.77, 2.29, 26.67], [1.88, 1.16, 26.72], [1.89, 3.61, 26.82]], "relaxed_positions_A": [[1.89, 4.32, 7.04], [0.0, 5.28, 8.0], [1.89, 2.82, 8.11], [0.0, 2.53, 7.94], [1.89, 1.28, 9.25], [1.89, 3.9, 9.57], [3.77, 2.65, 10.75], [1.89, 0.0, 10.72], [0.0, 0.02, 10.72], [1.89, 4.06, 12.13], [1.89, 1.38, 12.02], [0.0, 0.0, 13.4], [1.89, 2.67, 13.4], [0.0, 2.67, 13.4], [1.89, 1.33, 14.74], [1.89, 4.0, 14.74], [0.0, 2.67, 16.07], [1.89, 0.0, 16.07], [0.0, 0.0, 16.07], [1.89, 4.0, 17.4], [1.89, 1.33, 17.4], [0.0, 0.0, 18.74], [1.89, 2.67, 18.74], [0.0, 2.67, 18.74], [1.89, 1.38, 20.13], [1.89, 4.05, 20.03], [3.77, 2.66, 21.4], [1.89, 5.32, 21.42], [0.0, 0.01, 21.41], [1.89, 3.9, 22.63], [1.89, 1.2, 22.89], [0.0, 5.34, 24.14], [1.89, 2.69, 24.01], [-0.0, 2.61, 24.01], [1.89, 4.09, 25.2], [3.77, 2.45, 37.82], [1.88, 1.18, 37.76], [1.88, 3.7, 37.75], [1.89, 5.11, 35.98], [0.0, 3.78, 35.99], [-0.0, 1.11, 35.99], [-0.0, 2.44, 34.13], [1.89, 1.12, 34.11], [1.89, 3.77, 34.11], [1.89, 5.11, 32.26], [-0.0, 3.79, 32.26], [-0.0, 1.1, 32.26], [-0.0, 2.45, 30.39], [1.89, 1.12, 30.41], [1.89, 3.78, 30.39], [1.89, 5.11, 28.48], [-0.0, 3.76, 28.53], [-0.0, 1.09, 28.58], [3.77, 2.31, 26.7], [1.89, 1.17, 26.72], [1.89, 3.63, 26.86]], "largest_force_eV_per_A": 0.019}, "notes_on_the_results": {"warnings": ["LaAlO₃'s bare levels, and so the dipole, are those of its partly filled plane, and may be far from a real surface's. So may the line-up, where the crystals hardly bond."]}, "run_times": ["structure search with the learned potential PET-MAD and D3 (56 atoms): 146 s on 16 vCPUs (AMD EPYC).", "r²SCAN+rVV10 potentials and edges of a bulk crystal in our DFT code (5 atoms): 4 s on 16 vCPUs (AMD EPYC).", "HSE06 band edges of a bulk crystal in our DFT code (5 atoms): 5 s on 16 vCPUs (AMD EPYC).", "r²SCAN+rVV10 relaxation of a slab in our DFT code, 3 runs (21 to 56 atoms): 26 to 101 s each on 16 vCPUs (AMD EPYC).", "r²SCAN+rVV10 single point of a slab in our DFT code, 3 runs (21 to 56 atoms): 23 to 77 s each on 16 vCPUs (AMD EPYC)."]}